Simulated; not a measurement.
{"material": "I4/m Zr₅Te₄(100) on F-43m GaN(110)", "family": "metals on semiconductors and insulators", "design": {"substrate": "GaN F-43m", "film": "Zr5Te4", "fit": 1}, "method": "One abrupt interface between two stoichiometric slabs in vacuum, at 0 K, with the film strained to the substrate. Indices are on the axes of each space group's standard setting. Each crystal was relaxed beforehand in r²SCAN+rVV10 in VASP. The learned potential PET-MAD ranked its faces and endings, and with D3 chose the arrangement, and but for magnetic metals and some other magnets set the film's thinning and inner displacements and each slab's far face, which DFT holds as they are. r²SCAN+rVV10 in our DFT code (PAW, 480 eV, dipole correction) relaxed up to 6 Å on each side of the interface, and the same atoms of each slab alone, for up to three pairs of endings. The values are those of the pair with the highest work of separation less the cost of its two cuts, which is the potential's less what the bare slabs gain in DFT. Band edges are those of the unstrained bulk crystals in HSE06, plus any spin–orbit shift from r²SCAN in VASP, lined up by the atoms' potentials in each slab's middle, and followed to the interface along any field there.", "check_against_measurements": {"summary": "The barriers were compared with published measurements on 249 pairs, whatever face was measured and with a pair's two barriers related by its measured gap, and were 0.45 eV off for electrons and 0.53 for holes (root mean square), with the largest misses on wide gaps. Their differences between two substrates under one metal beat predicting none, though for electrons only narrowly without the gaps of over 5 eV, but those between two metals on one substrate didn't: they were 0.44 eV off against 0.38, though 70% of those measured at 0.2 eV or more had the right sign. The works were compared with those of 62 pairs, mostly from liquid drops on ceramics or glass and then raised by 28% (the median by which the solid metals' calculated surface energies exceed their liquids' measured surface tensions), and were 0.76 J/m² too high on average, most of all on nitrides, SiC and diamond, and their differences were worse than predicting none (1.04 against 0.54 J/m²). The dipole is unchecked. Where two metals' barriers were calculated to differ by 0.65 eV or more, the measured difference was typically a third of that, so a ranking of metals is the calculation's, and may not hold in real contacts. The 25 electron barriers that were calculated at 0.6 eV or less, with 1.5 eV or more for holes, were 0.5 eV too low on average. About a fifth of the library was added after this comparison: most of its magnets, ordered alloys and semimetals, every crystal of over 24 atoms, and those with Pr, Nd or a noble gas. Eleven electron barriers with those metals, seven of them Cr's, were then 0.77 eV off, or 0.43 without Cr on BN, which was 2.2 eV too low. Three more were stopped unfinished.", "properties": {"electron barrier": {"bar": "missed, with an error in a change of substrate of 0.63 eV, against a bar of 0.40 and 1.31 for predicting no change", "least_change_taken_as_resolved": "0.65 eV"}, "hole barrier": {"bar": "missed, with an error in a change of substrate of 0.80 eV, against a bar of 0.40 and 1.71 for predicting no change", "least_change_taken_as_resolved": "0.8 eV"}}, "failed": {"a barrier's change between two metals on one substrate": "an error of 0.44 eV, against a bar of 0.40 and 0.38 for predicting no change", "work of separation": "an error in a change of 1.04 J/m², against a bar of 0.45 and 0.54 for predicting no change"}}, "known_limit": "Against measurements of liquid metals on crystals with a gap, this method's works of separation did worse than predicting no change. They are those of ideal, clean faces, and can be many times the measured ones, above all on diamond, SiC and nitrides. Our DFT code often warns that a k-mesh, which is shifted off Γ, lacks the crystal's symmetry. For 107 bulk crystals with that warning, the HSE06 gaps were within 0.1 eV of VASP's. Its effect on the slabs is untested.", "warnings": ["Nothing tests how far the two crystals would react in time, or whether this interface could be grown. Other faces, endings or oxygen contents can give very different values."], "substrate": {"formula": "GaN", "space_group": "F-43m", "lattice_lengths_A": [4.497, 4.497, 4.497], "face": "(110)", "cells_in_the_ending": 1, "outer_planes_before_relaxing": "GaN, GaN at 1.6 Å", "on_the_relaxed_bare_face": "each element's outermost atom lies at a depth of 0.0 Å for N and 0.2 Å for Ga", "hse06_gap_eV": 3.0, "r2scan_rvv10_gap_without_spin_orbit_coupling_eV": 2.14, "spin_orbit_coupling_included": true, "bare_ionisation_energy_eV": 6.66, "bare_electron_affinity_eV": 3.66}, "film": {"formula": "Zr5Te4", "space_group": "I4/m", "lattice_lengths_A": [10.804, 10.804, 3.87], "face": "(100)", "cells_in_the_ending": 1, "outer_planes_before_relaxing": "Te, Zr at 1.0 Å, Zr at 1.6 Å, Te at 2.5 Å", "on_the_relaxed_bare_face": "each element's outermost atom lies at a depth of 0.0 Å for Te and 1.1 Å for Zr", "note": "The lattice lengths are the unstrained crystal's, and the bare levels the strained film's.", "bare_work_function_eV": 3.51}, "fit": "2 cells of Zr₅Te₄(100) on 6 of GaN(110), with [001] along [1-1-1], in 85.8 Å² and 198 atoms; the film is strained by +1.9% and +0.6% in the plane and −1.4% along its normal", "values": {"electron_barrier_eV": 0.42, "hole_barrier_eV": 2.58, "work_of_separation_J_per_m2": 0.58, "shortest_distance_across_A": 2.26, "interface_dipole_eV": -0.57}, "standard_errors": {}, "definitions": {"electron_barrier_eV": "The substrate's conduction edge less the Fermi level.", "hole_barrier_eV": "The Fermi level less the substrate's valence edge.", "work_of_separation_J_per_m2": "The energy to part the interface into two relaxed slabs, with the film still strained.", "shortest_distance_across_A": "The shortest distance between an atom of the substrate and one of the film.", "interface_dipole_eV": "How far joining raises the film's levels against the substrate's, from where a common vacuum level puts them."}, "search": ["the learned potential PET-MAD, with D3's dispersion, relaxed 32 placings, and has a work of separation of 0.61 J/m² for this one", "GaN ends, before relaxing and in one cell of its face, in GaN, GaN at 1.6 Å", "Zr₅Te₄ ends, before relaxing and in one cell of its face, in Te, Zr at 1.0 Å, Zr at 1.6 Å, Te at 2.5 Å"], "other_endings": [], "bonding": "shortest distance across 2.26 Å (Zr–N, the film's atom first); contacts within 1.17 times their covalent radii and 0.7 Å of both atoms' shortest: Zr–N 2.3 per nm² at 2.26–2.44 Å, Te–N 1.2 per nm² at 2.35 Å, Te–Ga 2.3 per nm² at 2.72–2.85 Å, Zr–Ga 2.3 per nm² at 2.78–2.93 Å", "structure": {"cell_A": [[6.359, 4.497, 0.0], [-6.359, 8.993, 0.0], [0.0, 0.0, 50.4]], "symbols": "Ga N Ga N Ga N Ga N Ga N Ga N Ga N Ga N Ga N Ga N Ga N Ga N Ga N Ga N Ga N Ga N Ga N Ga N Ga N Ga N Ga N Ga N Ga N Ga N Ga N Ga N Ga N Ga N Ga N Ga N Ga N Ga N Ga N Ga N Ga N Ga N Ga N Ga N Ga N Ga N Ga N Ga N Ga N Ga N Ga N Ga N Ga N Ga N Ga N Ga N Ga N Ga N Ga N Ga N Ga N Ga N Ga N Ga N Ga N Ga N Ga N Ga N Ga N Ga N Ga N Ga N Ga N Ga N Ga N Ga N Ga N Ga N Te Zr Zr Te Zr Te Zr Zr Te Te Zr Zr Te Zr Te Zr Zr Te Te Zr Zr Te Zr Te Zr Zr Te Te Zr Zr Te Zr Te Zr Zr Te Te Zr Zr Te Zr Te Zr Zr Te Te Zr Zr Te Zr Te Zr Zr Te", "substrate_atoms": 144, "positions_from_the_learned_potential_A": [[-1.59, 6.96, 7.47], [0.0, 7.86, 7.24], [-3.18, 4.51, 8.8], [-1.59, 5.61, 8.84], [-1.59, 6.75, 10.45], [-3.18, 7.88, 10.42], [-3.18, 4.5, 12.02], [-1.59, 5.62, 12.02], [-1.59, 6.74, 13.61], [-3.18, 7.87, 13.61], [-0.0, 4.5, 15.2], [-1.59, 5.62, 15.2], [-1.59, 6.74, 16.79], [-0.0, 7.87, 16.79], [-3.18, 4.5, 18.38], [-1.59, 5.62, 18.38], [-1.59, 6.76, 19.93], [-3.17, 7.88, 19.97], [-3.18, 4.52, 21.51], [-1.58, 5.63, 21.52], [-1.59, 6.82, 23.05], [-3.15, 7.94, 23.14], [-3.22, 4.65, 24.51], [-1.56, 5.51, 24.47], [-1.59, 11.46, 7.47], [0.0, 12.35, 7.24], [-3.18, 9.01, 8.8], [-1.59, 10.11, 8.84], [-1.59, 11.25, 10.45], [3.18, 3.38, 10.42], [-3.18, 8.99, 12.02], [-1.59, 10.12, 12.02], [-1.59, 11.24, 13.61], [3.18, 3.37, 13.61], [-0.0, 8.99, 15.2], [-1.59, 10.12, 15.2], [-1.59, 11.24, 16.79], [-0.0, 12.37, 16.79], [-3.18, 8.99, 18.38], [-1.59, 10.12, 18.38], [-1.59, 11.24, 19.97], [3.17, 3.36, 19.97], [-3.17, 9.03, 21.54], [-1.58, 10.14, 21.61], [-1.6, 11.21, 23.26], [3.18, 3.32, 23.18], [-3.33, 8.93, 24.84], [-1.56, 10.02, 24.97], [1.59, 2.47, 7.47], [3.18, 3.36, 7.24], [0.0, 0.02, 8.8], [-4.77, 10.11, 8.84], [1.59, 2.26, 10.45], [0.0, 3.38, 10.42], [0.0, 0.0, 12.02], [1.59, 1.12, 12.02], [1.59, 2.25, 13.61], [0.0, 3.37, 13.61], [-3.18, 8.99, 15.2], [1.59, 1.12, 15.2], [1.59, 2.25, 16.79], [3.18, 3.37, 16.79], [0.0, 0.0, 18.38], [1.59, 1.12, 18.38], [1.58, 2.23, 19.95], [-0.01, 3.35, 19.94], [6.34, 4.5, 21.53], [-4.78, 10.1, 21.54], [1.61, 2.19, 23.16], [-0.0, 3.28, 23.07], [-0.02, 0.27, 24.55], [1.58, 1.14, 24.74], [1.59, 6.96, 7.47], [3.18, 7.86, 7.24], [0.0, 4.51, 8.8], [1.59, 5.61, 8.84], [1.59, 6.75, 10.45], [0.0, 7.88, 10.42], [-0.0, 4.5, 12.02], [1.59, 5.62, 12.02], [1.59, 6.74, 13.61], [0.0, 7.87, 13.61], [3.18, 4.5, 15.2], [1.59, 5.62, 15.2], [1.59, 6.74, 16.79], [3.18, 7.87, 16.79], [-0.0, 4.5, 18.38], [1.59, 5.62, 18.38], [1.59, 6.74, 19.96], [0.01, 7.88, 19.97], [-0.01, 4.48, 21.48], [1.58, 5.6, 21.56], [1.57, 6.73, 23.15], [0.03, 7.91, 23.14], [0.05, 4.59, 24.39], [1.56, 5.55, 24.75], [-4.77, 6.96, 7.47], [-3.18, 7.86, 7.24], [0.0, 9.01, 8.8], [1.59, 10.11, 8.84], [-4.77, 6.75, 10.45], [0.0, 12.38, 10.42], [-0.0, 8.99, 12.02], [1.59, 10.12, 12.02], [1.59, 11.24, 13.61], [0.0, 12.37, 13.61], [3.18, 8.99, 15.2], [1.59, 10.12, 15.2], [-4.77, 6.74, 16.79], [-3.18, 7.87, 16.79], [-0.0, 8.99, 18.38], [1.59, 10.12, 18.38], [-4.76, 6.76, 19.94], [-0.0, 12.36, 19.97], [0.02, 9.03, 21.51], [1.6, 10.16, 21.57], [-4.75, 6.88, 23.1], [-0.04, 12.37, 23.19], [0.11, 9.18, 24.56], [1.66, 10.35, 24.73], [-1.59, 2.47, 7.47], [0.0, 3.36, 7.24], [3.18, 4.51, 8.8], [4.77, 5.61, 8.84], [-1.59, 2.26, 10.45], [3.18, 7.88, 10.42], [3.18, 4.5, 12.02], [4.77, 5.62, 12.02], [4.77, 6.74, 13.61], [3.18, 7.87, 13.61], [6.36, 4.5, 15.2], [4.77, 5.62, 15.2], [-1.59, 2.25, 16.79], [-0.0, 3.37, 16.79], [3.18, 4.5, 18.38], [4.77, 5.62, 18.38], [4.76, 6.73, 19.95], [3.17, 7.86, 19.97], [3.18, 4.47, 21.53], [4.74, 5.61, 21.56], [4.74, 6.73, 23.16], [3.14, 7.85, 23.13], [3.17, 4.69, 24.51], [4.72, 5.64, 24.78], [0.69, 9.43, 43.16], [0.18, 6.79, 42.02], [-1.64, 9.36, 41.38], [2.79, 6.46, 40.78], [-2.14, 6.69, 40.08], [-3.93, 9.22, 39.58], [0.67, 6.09, 38.74], [-1.36, 8.97, 38.1], [2.29, 3.8, 37.82], [-1.79, 6.2, 37.08], [-4.51, 10.07, 36.84], [-0.16, 3.89, 36.22], [-1.97, 9.85, 35.37], [2.64, 3.32, 34.8], [0.89, 5.78, 34.22], [-4.11, 9.5, 33.38], [0.25, 3.31, 32.75], [0.71, 9.43, 32.51], [2.99, 2.82, 31.75], [0.29, 6.68, 31.52], [-1.73, 9.53, 30.78], [2.85, 6.45, 30.03], [-2.16, 6.78, 29.58], [-3.89, 9.13, 28.71], [0.5, 6.11, 28.36], [-1.54, 9.13, 26.98], [-1.66, 6.33, 26.66], [-2.49, 7.18, 43.16], [-3.0, 4.54, 42.02], [-4.82, 7.11, 41.38], [-0.39, 4.21, 40.78], [1.04, 8.93, 40.08], [-0.75, 11.47, 39.58], [-2.51, 3.84, 38.74], [-4.54, 6.72, 38.1], [-0.88, 1.56, 37.82], [1.39, 8.44, 37.08], [-1.33, 12.32, 36.84], [3.02, 6.14, 36.22], [-5.15, 7.6, 35.37], [-0.54, 1.07, 34.8], [-2.29, 3.53, 34.22], [-0.93, 11.74, 33.38], [3.43, 5.56, 32.75], [-2.47, 7.18, 32.51], [-0.2, 0.57, 31.76], [-2.95, 4.43, 31.53], [-4.93, 7.26, 30.81], [-0.39, 4.13, 30.13], [1.01, 8.98, 29.46], [-0.59, 11.42, 28.59], [-2.58, 4.2, 28.27], [-4.41, 6.69, 26.91], [1.45, 8.09, 26.65]], "relaxed_positions_A": [[-1.59, 6.96, 7.47], [0.0, 7.86, 7.24], [-3.18, 4.51, 8.8], [-1.59, 5.61, 8.84], [-1.59, 6.75, 10.45], [-3.18, 7.88, 10.42], [-3.18, 4.5, 12.02], [-1.59, 5.62, 12.02], [-1.59, 6.74, 13.61], [-3.18, 7.87, 13.61], [0.0, 4.5, 15.2], [-1.59, 5.62, 15.2], [-1.59, 6.74, 16.79], [0.0, 7.87, 16.79], [-3.18, 4.5, 18.38], [-1.59, 5.62, 18.38], [-1.59, 6.76, 19.94], [-3.17, 7.88, 19.96], [-3.18, 4.52, 21.53], [-1.58, 5.63, 21.51], [-1.59, 6.8, 23.09], [-3.15, 7.92, 23.14], [-3.25, 4.63, 24.55], [-1.57, 5.47, 24.48], [-1.59, 11.46, 7.47], [0.0, 12.35, 7.24], [-3.18, 9.01, 8.8], [-1.59, 10.11, 8.84], [-1.59, 11.25, 10.45], [3.18, 3.38, 10.42], [-3.18, 8.99, 12.02], [-1.59, 10.12, 12.02], [-1.59, 11.24, 13.61], [3.18, 3.37, 13.61], [0.0, 8.99, 15.2], [-1.59, 10.12, 15.2], [-1.59, 11.24, 16.79], [0.0, 12.37, 16.79], [-3.18, 8.99, 18.38], [-1.59, 10.12, 18.38], [-1.59, 11.23, 19.99], [3.17, 3.35, 19.96], [-3.17, 9.02, 21.56], [-1.58, 10.13, 21.61], [-1.59, 11.18, 23.3], [3.19, 3.31, 23.17], [-3.32, 8.92, 24.87], [-1.58, 10.02, 24.96], [1.59, 2.47, 7.47], [3.18, 3.36, 7.24], [0.0, 0.02, 8.8], [-4.77, 10.11, 8.84], [1.59, 2.26, 10.45], [0.0, 3.38, 10.42], [0.0, 0.0, 12.02], [1.59, 1.12, 12.02], [1.59, 2.25, 13.61], [0.0, 3.37, 13.61], [-3.18, 8.99, 15.2], [1.59, 1.12, 15.2], [1.59, 2.25, 16.79], [3.18, 3.37, 16.79], [0.0, 0.0, 18.38], [1.59, 1.12, 18.38], [1.58, 2.23, 19.96], [-0.01, 3.35, 19.94], [6.33, 4.49, 21.55], [-4.78, 10.09, 21.53], [1.61, 2.18, 23.16], [-0.0, 3.27, 23.06], [-0.02, 0.24, 24.57], [1.58, 1.13, 24.73], [1.59, 6.96, 7.47], [3.18, 7.86, 7.24], [0.0, 4.51, 8.8], [1.59, 5.61, 8.84], [1.59, 6.75, 10.45], [0.0, 7.88, 10.42], [0.0, 4.5, 12.02], [1.59, 5.62, 12.02], [1.59, 6.74, 13.61], [0.0, 7.87, 13.61], [3.18, 4.5, 15.2], [1.59, 5.62, 15.2], [1.59, 6.74, 16.79], [3.18, 7.87, 16.79], [0.0, 4.5, 18.38], [1.59, 5.62, 18.38], [1.59, 6.74, 19.97], [0.01, 7.88, 19.97], [-0.01, 4.48, 21.5], [1.58, 5.6, 21.55], [1.57, 6.72, 23.16], [0.02, 7.9, 23.15], [0.04, 4.56, 24.41], [1.56, 5.54, 24.72], [-4.77, 6.96, 7.47], [-3.18, 7.86, 7.24], [0.0, 9.01, 8.8], [1.59, 10.11, 8.84], [-4.77, 6.75, 10.45], [0.0, 12.38, 10.42], [0.0, 8.99, 12.02], [1.59, 10.12, 12.02], [1.59, 11.24, 13.61], [0.0, 12.37, 13.61], [3.18, 8.99, 15.2], [1.59, 10.12, 15.2], [-4.77, 6.74, 16.79], [-3.18, 7.87, 16.79], [0.0, 8.99, 18.38], [1.59, 10.12, 18.38], [-4.76, 6.76, 19.96], [-0.01, 12.36, 19.97], [0.01, 9.02, 21.54], [1.6, 10.15, 21.57], [-4.76, 6.86, 23.13], [-0.05, 12.37, 23.18], [0.1, 9.15, 24.62], [1.64, 10.36, 24.75], [-1.59, 2.47, 7.47], [0.0, 3.36, 7.24], [3.18, 4.51, 8.8], [4.77, 5.61, 8.84], [-1.59, 2.26, 10.45], [3.18, 7.88, 10.42], [3.18, 4.5, 12.02], [4.77, 5.62, 12.02], [4.77, 6.74, 13.61], [3.18, 7.87, 13.61], [6.36, 4.5, 15.2], [4.77, 5.62, 15.2], [-1.59, 2.25, 16.79], [0.0, 3.37, 16.79], [3.18, 4.5, 18.38], [4.77, 5.62, 18.38], [4.76, 6.73, 19.96], [3.17, 7.87, 19.96], [3.18, 4.46, 21.55], [4.74, 5.61, 21.55], [4.73, 6.74, 23.16], [3.13, 7.85, 23.12], [3.18, 4.67, 24.52], [4.73, 5.64, 24.76], [0.73, 9.48, 43.21], [0.21, 6.84, 42.07], [-1.61, 9.41, 41.43], [2.83, 6.51, 40.82], [-2.1, 6.74, 40.12], [-3.9, 9.27, 39.63], [0.7, 6.14, 38.79], [-1.33, 9.02, 38.15], [2.33, 3.85, 37.87], [-1.76, 6.25, 37.13], [-4.48, 10.12, 36.89], [-0.13, 3.94, 36.26], [-1.94, 9.9, 35.42], [2.67, 3.37, 34.84], [0.92, 5.83, 34.26], [-4.08, 9.55, 33.43], [0.28, 3.36, 32.8], [0.74, 9.48, 32.56], [3.02, 2.88, 31.79], [0.34, 6.69, 31.59], [-1.68, 9.6, 30.83], [2.87, 6.53, 30.09], [-2.11, 6.84, 29.58], [-3.87, 9.2, 28.79], [0.56, 6.14, 28.4], [-1.57, 9.11, 27.03], [-1.57, 6.34, 26.66], [-2.45, 7.23, 43.21], [-2.97, 4.59, 42.07], [-4.78, 7.16, 41.43], [-0.35, 4.26, 40.82], [1.08, 8.98, 40.12], [-0.72, 11.52, 39.63], [-2.48, 3.89, 38.79], [-4.51, 6.77, 38.15], [-0.85, 1.61, 37.87], [1.42, 8.49, 37.13], [-1.3, 12.37, 36.89], [3.05, 6.19, 36.26], [-5.12, 7.65, 35.42], [-0.51, 1.12, 34.84], [-2.26, 3.58, 34.26], [-0.9, 11.79, 33.43], [3.46, 5.61, 32.8], [-2.44, 7.23, 32.56], [-0.16, 0.61, 31.8], [-2.89, 4.46, 31.6], [-4.93, 7.3, 30.86], [-0.36, 4.19, 30.19], [1.03, 9.02, 29.48], [-0.54, 11.45, 28.56], [-2.52, 4.24, 28.32], [-4.3, 6.8, 26.97], [1.53, 8.09, 26.69]], "largest_force_eV_per_A": 0.069}, "run_times": ["structure search with the learned potential PET-MAD and D3 (198 atoms): 386 s on 16 vCPUs (Intel Xeon).", "r²SCAN+rVV10 potentials and edges of a bulk crystal in our DFT code (2 atoms): 6 s on 16 vCPUs (AMD EPYC).", "HSE06 band edges of a bulk crystal in our DFT code (2 atoms): 4 s on 16 vCPUs (AMD EPYC).", "r²SCAN+rVV10 relaxation of a slab in our DFT code, 3 runs (54 to 198 atoms): 114 to 1,109 s each on 16 vCPUs (Intel Xeon).", "r²SCAN+rVV10 single point of a slab in our DFT code (198 atoms): 245 s on 60 vCPUs (AMD EPYC).", "r²SCAN+rVV10 single point of a slab in our DFT code, 2 runs (54 to 144 atoms): 45 to 324 s each on 16 vCPUs (AMD EPYC, Intel Xeon)."]}